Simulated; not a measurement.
{"material": "Pnma BiF₃(100) on Pnma GeS(100)", "family": "junctions of semiconductors and insulators", "design": {"substrate": "GeS", "film": "BiF3", "fit": 1}, "method": "One abrupt interface between two stoichiometric slabs in vacuum, at 0 K, with the film strained to the substrate. Indices are on the axes of each space group's standard setting. Each crystal was relaxed beforehand in r²SCAN+rVV10 in VASP. The learned potential PET-MAD ranked its faces and endings, and with D3 chose the arrangement, and but for magnetic metals and some other magnets set the film's thinning and inner displacements and each slab's far face, which DFT holds as they are. r²SCAN+rVV10 in our DFT code (PAW, 480 eV, dipole correction) relaxed up to 6 Å on each side of the interface, and the same atoms of each slab alone, for up to three pairs of endings. The values are those of the pair with the highest work of separation less the cost of its two cuts, which is the potential's less what the bare slabs gain in DFT. Band edges are those of the unstrained bulk crystals in HSE06, plus any spin–orbit shift, lined up by the atoms' potentials in each slab's middle, and followed to the interface along any field there. The spin–orbit shifts of BiF₃ are HSE06's own, on that build. They're how far the whole zone's edges move, against the mean potential, when the coupling is turned on. The spin–orbit shifts of GeS are from r²SCAN in VASP.", "check_against_measurements": {"summary": "The valence offsets were compared with published measurements on 103 pairs, whatever face was measured, and the conduction offsets on 40, many of them derived from measured gaps. They were 0.91 and 0.93 eV off (root mean square). Half of the valence offsets were within 0.38 eV, but 19 missed by over 1 eV, and the worst by 3.9 eV. Sorted afterwards, those with a face that is said to be made neutral by a partly filled plane, or with a warning of a field, did no better than predicting no change, and those with a gap of over 6 eV were about 1.2 eV off. The work and the dipole are unchecked. About a fifth of the library was added after this comparison: most of its magnets, ordered alloys and semimetals, every crystal of over 24 atoms, and those with Pr, Nd or a noble gas.", "properties": {"valence offset": {"bar": "missed, with a mean error in a change of 0.92 eV, against a bar of 0.35 and 1.76 for predicting no change", "least_change_taken_as_resolved": "0.95 eV"}, "conduction offset": {"bar": "missed, with a mean error in a change of 0.70 eV, against a bar of 0.35 and 1.42 for predicting no change", "least_change_taken_as_resolved": "0.95 eV"}}}, "warnings": ["Nothing tests how far the two crystals would react in time, or whether this interface could be grown. Other faces, endings or oxygen contents can give very different values."], "caution": "Some of these results are doubtful; see the notes after them.", "substrate": {"formula": "GeS", "space_group": "Pnma", "lattice_lengths_A": [10.519, 3.602, 4.409], "face": "(100)", "cells_in_the_ending": 1, "outer_planes_before_relaxing": "GeS, GeS at 2.5 Å", "on_the_relaxed_bare_face": "each element's outermost atom lies at a depth of 0.0 Å for Ge and 0.3 Å for S", "hse06_gap_eV": 1.69, "r2scan_rvv10_gap_without_spin_orbit_coupling_eV": 1.3, "spin_orbit_coupling_included": true, "bare_ionisation_energy_eV": 5.15, "bare_electron_affinity_eV": 3.47}, "film": {"formula": "BiF3", "space_group": "Pnma", "lattice_lengths_A": [6.781, 7.146, 4.369], "face": "(100)", "cells_in_the_ending": 1, "outer_planes_before_relaxing": "BiF₂, F₂ at 1.1 Å, BiF₂ at 2.1 Å", "on_the_relaxed_bare_face": "each element's outermost atom lies at a depth of 0.0 Å for F and 0.4 Å for Bi", "note": "The lattice lengths are the unstrained crystal's, and the bare levels the strained film's.", "hse06_gap_eV": 5.42, "r2scan_rvv10_gap_without_spin_orbit_coupling_eV": 5.67, "spin_orbit_coupling_included": true, "bare_ionisation_energy_eV": 8.32, "bare_electron_affinity_eV": 2.9}, "fit": "1 cell of BiF₃(100) on 2 of GeS(100), with [001] along [001], in 31.8 Å² and 88 atoms; the film is strained by +0.9% and +0.8% in the plane and −0.7% along its normal", "values": {"valence_offset_eV": -2.91, "conduction_offset_eV": 0.82, "work_of_separation_J_per_m2": 0.46, "shortest_distance_across_A": 2.77, "interface_dipole_eV": 0.26, "alignment": "straddling (type I), with the lower conduction edge in GeS and the higher valence edge in GeS"}, "standard_errors": {}, "definitions": {"valence_offset_eV": "The film's valence edge less the substrate's.", "conduction_offset_eV": "The film's conduction edge less the substrate's.", "work_of_separation_J_per_m2": "The energy to part the interface into two relaxed slabs, with the film still strained.", "shortest_distance_across_A": "The shortest distance between an atom of the substrate and one of the film.", "interface_dipole_eV": "How far joining raises the film's levels against the substrate's, from where a common vacuum level puts them."}, "search": ["the learned potential PET-MAD, with D3's dispersion, relaxed 32 placings of 2 pairs of endings, and has a work of separation of 0.47 J/m² for this one", "GeS ends, before relaxing and in one cell of its face, in GeS, GeS at 2.5 Å", "BiF₃ ends, before relaxing and in one cell of its face, in BiF₂, F₂ at 1.1 Å, BiF₂ at 2.1 Å"], "other_endings": ["in the same DFT with BiF₃ ending in F, BiF₂ at 1.1 Å, BiF₂ at 2.5 Å (the cut goes through a plane of F₂, and leaves it partly filled, with F), which ranks 0.09 J/m² behind: valence offset −3.63 eV, conduction offset +0.10 eV, dipole +0.53 eV and work of separation 0.33 J/m², with a bare ionisation energy of 9.32 eV for BiF₃ and F–Ge nearest across (its joined cell's furthest atom, of F, moved 0.36 Å)"], "bonding": "shortest distance across 2.77 Å (F–Ge, the film's atom first); contacts within 1.17 times their covalent radii and 0.7 Å of both atoms' shortest: none", "structure": {"cell_A": [[0.0, 4.409, 0.0], [-7.204, 0.0, 0.0], [0.0, 0.0, 60.48]], "symbols": "Ge S S Ge Ge S S Ge Ge S S Ge Ge S S Ge Ge S S Ge Ge S S Ge Ge S S Ge Ge S S Ge Ge S S Ge Ge S S Ge F F Bi F F Bi F F F F Bi F F Bi F F F F Bi F F Bi F F F F Bi F F Bi F F F F Bi F F Bi F F F F Bi F F Bi F F", "substrate_atoms": 40, "positions_from_the_learned_potential_A": [[-0.9, 2.65, 7.56], [-2.7, 4.25, 7.87], [-0.9, 2.06, 9.9], [-2.7, 0.46, 10.2], [-0.9, 3.83, 12.92], [-2.7, 2.24, 13.22], [-0.9, 0.03, 15.29], [-2.7, 1.63, 15.58], [-0.9, 2.78, 18.18], [-2.7, 4.38, 18.48], [-0.9, 2.17, 20.55], [-2.7, 0.58, 20.84], [-0.9, 3.83, 23.44], [-2.7, 2.24, 23.74], [-0.9, 0.03, 25.81], [-2.7, 1.63, 26.1], [-0.88, 2.69, 28.83], [-2.7, 4.3, 29.07], [-0.91, 2.08, 31.19], [-2.7, 0.53, 31.35], [-4.5, 2.65, 7.56], [-6.3, 4.25, 7.87], [-4.5, 2.06, 9.9], [-6.3, 0.46, 10.2], [-4.5, 3.83, 12.92], [-6.3, 2.24, 13.22], [-4.5, 0.03, 15.29], [-6.3, 1.63, 15.58], [-4.5, 2.78, 18.18], [-6.3, 4.38, 18.48], [-4.5, 2.17, 20.55], [-6.3, 0.58, 20.84], [-4.5, 3.83, 23.44], [-6.3, 2.24, 23.74], [-4.5, 0.03, 25.81], [-6.3, 1.63, 26.1], [-4.53, 2.69, 28.83], [-6.31, 4.29, 29.1], [-4.49, 2.08, 31.19], [-6.3, 0.4, 31.57], [-1.21, 2.03, 52.92], [-4.23, 2.02, 52.92], [-6.32, 1.24, 52.45], [-2.73, 4.12, 51.84], [-6.32, 3.27, 51.73], [-2.72, 2.01, 51.21], [-0.36, 1.03, 50.7], [-5.07, 1.03, 50.69], [-1.35, 3.21, 49.5], [-4.07, 3.2, 49.5], [-6.32, 3.86, 49.18], [-2.72, 1.16, 48.43], [-6.32, 1.73, 48.28], [-2.73, 3.35, 47.52], [-0.42, 4.06, 47.29], [-5.0, 4.07, 47.29], [-1.4, 1.85, 46.14], [-4.02, 1.86, 46.13], [-6.33, 1.14, 45.91], [-2.71, 3.93, 45.13], [-6.32, 3.33, 44.93], [-2.71, 1.7, 44.15], [-0.43, 1.0, 43.92], [-5.01, 0.98, 43.93], [-1.41, 3.19, 42.77], [-4.03, 3.19, 42.77], [-6.31, 3.91, 42.54], [-2.76, 1.12, 41.75], [-6.3, 1.72, 41.56], [-2.73, 3.35, 40.79], [-0.42, 4.06, 40.56], [-5.0, 4.07, 40.56], [-1.4, 1.85, 39.4], [-4.02, 1.86, 39.39], [-6.33, 1.14, 39.17], [-2.72, 3.94, 38.4], [-6.32, 3.36, 38.23], [-2.72, 1.67, 37.5], [-0.46, 0.99, 37.19], [-4.96, 0.99, 37.19], [-1.45, 3.21, 35.99], [-3.98, 3.2, 36.0], [-6.32, 4.14, 35.6], [-2.72, 1.02, 34.97], [-6.32, 1.84, 34.86], [-2.72, 3.42, 34.19], [-0.58, 4.2, 33.8], [-4.85, 4.2, 33.8]], "relaxed_positions_A": [[-0.9, 2.65, 7.56], [-2.7, 4.25, 7.87], [-0.9, 2.06, 9.9], [-2.7, 0.46, 10.2], [-0.9, 3.83, 12.92], [-2.7, 2.24, 13.22], [-0.9, 0.03, 15.29], [-2.7, 1.63, 15.58], [-0.9, 2.78, 18.18], [-2.7, 4.38, 18.48], [-0.9, 2.17, 20.55], [-2.7, 0.58, 20.84], [-0.9, 3.83, 23.44], [-2.7, 2.24, 23.74], [-0.9, 0.03, 25.81], [-2.7, 1.63, 26.1], [-0.88, 2.73, 28.81], [-2.7, 4.34, 29.05], [-0.91, 2.13, 31.17], [-2.7, 0.58, 31.32], [-4.5, 2.65, 7.56], [-6.3, 4.25, 7.87], [-4.5, 2.06, 9.9], [-6.3, 0.46, 10.2], [-4.5, 3.83, 12.92], [-6.3, 2.24, 13.22], [-4.5, 0.03, 15.29], [-6.3, 1.63, 15.58], [-4.5, 2.78, 18.18], [-6.3, 4.38, 18.48], [-4.5, 2.17, 20.55], [-6.3, 0.58, 20.84], [-4.5, 3.83, 23.44], [-6.3, 2.24, 23.74], [-4.5, 0.03, 25.81], [-6.3, 1.63, 26.1], [-4.53, 2.73, 28.81], [-6.31, 4.33, 29.07], [-4.49, 2.13, 31.17], [-6.3, 0.46, 31.51], [-1.2, 2.04, 52.85], [-4.22, 2.03, 52.85], [-6.31, 1.24, 52.38], [-2.72, 4.13, 51.77], [-6.31, 3.28, 51.65], [-2.71, 2.02, 51.14], [-0.36, 1.03, 50.63], [-5.06, 1.04, 50.62], [-1.35, 3.22, 49.43], [-4.07, 3.21, 49.42], [-6.31, 3.86, 49.11], [-2.71, 1.17, 48.36], [-6.32, 1.74, 48.2], [-2.72, 3.35, 47.45], [-0.41, 4.07, 47.22], [-5.0, 4.08, 47.22], [-1.4, 1.86, 46.06], [-4.02, 1.87, 46.06], [-6.33, 1.15, 45.83], [-2.7, 3.94, 45.05], [-6.31, 3.34, 44.85], [-2.7, 1.71, 44.08], [-0.42, 1.0, 43.84], [-5.0, 0.99, 43.85], [-1.41, 3.2, 42.69], [-4.03, 3.19, 42.69], [-6.31, 3.92, 42.47], [-2.76, 1.13, 41.68], [-6.3, 1.73, 41.49], [-2.72, 3.35, 40.71], [-0.41, 4.07, 40.48], [-5.0, 4.08, 40.49], [-1.4, 1.86, 39.33], [-4.02, 1.87, 39.32], [-6.33, 1.15, 39.1], [-2.71, 3.95, 38.34], [-6.31, 3.35, 38.16], [-2.72, 1.69, 37.42], [-0.45, 0.98, 37.13], [-4.96, 0.98, 37.13], [-1.44, 3.19, 35.93], [-3.97, 3.19, 35.93], [-6.31, 4.15, 35.53], [-2.71, 1.0, 34.93], [-6.31, 1.84, 34.81], [-2.71, 3.42, 34.13], [-0.58, 4.22, 33.76], [-4.83, 4.22, 33.76]], "largest_force_eV_per_A": 0.046}, "notes_on_the_results": {"warnings": ["The comparison with measurements had no search of the whole zone, and took every spin–orbit shift from r²SCAN, so it doesn't test how the edges of BiF₃ are found here."]}, "run_times": ["structure search with the learned potential PET-MAD and D3 (88 atoms): 339 s on 16 vCPUs (AMD EPYC).", "r²SCAN+rVV10 potentials and edges of a bulk crystal in our DFT code, 2 runs (8 to 16 atoms): 6 s each on 16 vCPUs (AMD EPYC, Intel Xeon).", "HSE06 band edges of a bulk crystal in our DFT code, 2 runs (8 to 16 atoms): 6 to 12 s each on 16 vCPUs (AMD EPYC, Intel Xeon).", "r²SCAN+rVV10 relaxation of a slab in our DFT code, 5 runs (40 to 88 atoms): 38 to 305 s each on 16 vCPUs (AMD EPYC, Intel Xeon).", "r²SCAN+rVV10 single point of a slab in our DFT code, 5 runs (40 to 88 atoms): 28 to 145 s each on 16 vCPUs (AMD EPYC).", "HSE06 band edges of GeS, at listed points and over the zone, in our DFT code (8 atoms): 12 s on 16 vCPUs (AMD EPYC).", "HSE06 band edges of BiF₃, at listed points and over the zone, in our DFT code (16 atoms): 13 s on 16 vCPUs (AMD EPYC).", "HSE06 band edges of BiF₃ over the zone, without and with spin–orbit coupling, each started from r²SCAN, in our DFT code (16 atoms): 72 s on 16 vCPUs (Intel Xeon)."]}